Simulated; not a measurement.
{"material": "Fm-3m Al(110) on R-3c LaAlO₃(10-14)", "family": "metals on semiconductors and insulators", "design": {"substrate": "LaAlO3", "film": "Al", "fit": 1}, "method": "One abrupt interface between two stoichiometric slabs in vacuum, at 0 K, with the film strained to the substrate. Indices are on the axes of each space group's standard setting. Each crystal was relaxed beforehand in r²SCAN+rVV10 in VASP. The learned potential PET-MAD ranked its faces and endings, and with D3 chose the arrangement, and but for magnetic metals and some other magnets set the film's thinning and inner displacements and each slab's far face, which DFT holds as they are. r²SCAN+rVV10 in our DFT code (PAW, 480 eV, dipole correction) relaxed up to 6 Å on each side of the interface, and the same atoms of each slab alone, for up to three pairs of endings. The values are those of the pair with the highest work of separation less the cost of its two cuts, which is the potential's less what the bare slabs gain in DFT. Band edges are those of the unstrained bulk crystals in HSE06, plus any spin–orbit shift from r²SCAN in VASP, lined up by the atoms' potentials in each slab's middle, and followed to the interface along any field there.", "check_against_measurements": {"summary": "The barriers were compared with published measurements on 249 pairs, whatever face was measured and with a pair's two barriers related by its measured gap, and were 0.45 eV off for electrons and 0.53 for holes (root mean square), with the largest misses on wide gaps. Their differences between two substrates under one metal beat predicting none, though for electrons only narrowly without the gaps of over 5 eV, but those between two metals on one substrate didn't: they were 0.44 eV off against 0.38, though 70% of those measured at 0.2 eV or more had the right sign. The works were compared with those of 62 pairs, mostly from liquid drops on ceramics or glass and then raised by 28% (the median by which the solid metals' calculated surface energies exceed their liquids' measured surface tensions), and were 0.76 J/m² too high on average, most of all on nitrides, SiC and diamond, and their differences were worse than predicting none (1.04 against 0.54 J/m²). The dipole is unchecked. Where two metals' barriers were calculated to differ by 0.65 eV or more, the measured difference was typically a third of that, so a ranking of metals is the calculation's, and may not hold in real contacts. The 25 electron barriers that were calculated at 0.6 eV or less, with 1.5 eV or more for holes, were 0.5 eV too low on average. About a fifth of the library was added after this comparison: most of its magnets, ordered alloys and semimetals, every crystal of over 24 atoms, and those with Pr, Nd or a noble gas. Eleven electron barriers with those metals, seven of them Cr's, were then 0.77 eV off, or 0.43 without Cr on BN, which was 2.2 eV too low. Three more were stopped unfinished.", "properties": {"electron barrier": {"bar": "missed, with an error in a change of substrate of 0.63 eV, against a bar of 0.40 and 1.31 for predicting no change", "least_change_taken_as_resolved": "0.65 eV"}, "hole barrier": {"bar": "missed, with an error in a change of substrate of 0.80 eV, against a bar of 0.40 and 1.71 for predicting no change", "least_change_taken_as_resolved": "0.8 eV"}}, "failed": {"a barrier's change between two metals on one substrate": "an error of 0.44 eV, against a bar of 0.40 and 0.38 for predicting no change", "work of separation": "an error in a change of 1.04 J/m², against a bar of 0.45 and 0.54 for predicting no change"}}, "known_limit": "Against measurements of liquid metals on crystals with a gap, this method's works of separation did worse than predicting no change. They are those of ideal, clean faces, and can be many times the measured ones, above all on diamond, SiC and nitrides.", "warnings": ["Nothing tests how far the two crystals would react in time, or whether this interface could be grown. Other faces, endings or oxygen contents can give very different values."], "caution": "Some of these results are doubtful; see the notes after them.", "substrate": {"formula": "LaAlO3", "space_group": "R-3c", "lattice_lengths_A": [5.35, 5.35, 13.066], "face": "(10-14)", "cells_in_the_ending": 1, "outer_planes_before_relaxing": "O₂, La₂Al₂O₂ at 1.3 Å, O₄ at 2.6 Å (the cut goes through a plane of O₄, and leaves it partly filled, with O₂)", "on_the_relaxed_bare_face": "each element's outermost atom lies at a depth of 0.0 Å for O, 0.9 Å for La and 1.1 Å for Al", "hse06_gap_eV": 5.24, "r2scan_rvv10_gap_without_spin_orbit_coupling_eV": 4.34, "spin_orbit_coupling_included": true, "bare_ionisation_energy_eV": 7.54, "bare_electron_affinity_eV": 2.3}, "film": {"formula": "Al", "space_group": "Fm-3m", "lattice_lengths_A": [3.978, 3.978, 3.978], "face": "(110)", "cells_in_the_ending": 1, "outer_planes_before_relaxing": "Al, Al at 1.4 Å, Al at 2.8 Å", "note": "The lattice lengths are the unstrained crystal's, and the bare levels the strained film's.", "bare_work_function_eV": 3.98}, "fit": "4 cells of Al(110) on 1 of LaAlO₃(10-14), with [1-10] along [1-210], in 40.4 Å² and 106 atoms; the film is strained by −4.9% and −5.0% in the plane and +5.8% along its normal", "values": {"electron_barrier_eV": 1.37, "hole_barrier_eV": 3.87, "work_of_separation_J_per_m2": 1.73, "shortest_distance_across_A": 1.77, "interface_dipole_eV": 0.31}, "standard_errors": {}, "definitions": {"electron_barrier_eV": "The substrate's conduction edge less the Fermi level.", "hole_barrier_eV": "The Fermi level less the substrate's valence edge.", "work_of_separation_J_per_m2": "The energy to part the interface into two relaxed slabs, with the film still strained.", "shortest_distance_across_A": "The shortest distance between an atom of the substrate and one of the film.", "interface_dipole_eV": "How far joining raises the film's levels against the substrate's, from where a common vacuum level puts them."}, "search": ["the learned potential PET-MAD, with D3's dispersion, relaxed 30 placings of 3 pairs of endings, and has a work of separation of 1.89 J/m² for this one", "LaAlO₃ ends, before relaxing and in one cell of its face, in O₂, La₂Al₂O₂ at 1.3 Å, O₄ at 2.6 Å (the cut goes through a plane of O₄, and leaves it partly filled, with O₂)"], "other_endings": ["in the same DFT with LaAlO₃ ending in O₂, La₂Al₂O₂ at 1.4 Å, O₄ at 2.7 Å (the cut goes through a plane of O₄, and leaves it partly filled, with O₂), which ranks 0.06 J/m² behind: electron barrier 1.46 eV, hole barrier 3.78 eV, dipole +0.31 eV and work of separation 1.83 J/m², with a bare ionisation energy of 7.45 eV for LaAlO₃ and Al–O nearest across (its joined cell's furthest atom, of O, moved 0.36 Å)", "in the same DFT with LaAlO₃ ending in O₂, La₂Al₂O₂ at 1.4 Å, O₄ at 2.7 Å (the cut goes through a plane of O₄, and leaves it partly filled, with O₂), which ranks 0.08 J/m² behind: electron barrier 1.36 eV, hole barrier 3.88 eV, dipole +0.21 eV and work of separation 1.76 J/m², with a bare ionisation energy of 7.66 eV for LaAlO₃ and Al–O nearest across (its joined cell's furthest atom, of O, moved 0.39 Å)"], "bonding": "shortest distance across 1.77 Å (Al–O, the film's atom first); contacts within 1.17 times their covalent radii and 0.7 Å of both atoms' shortest: Al–O 4.9 per nm² at 1.77 Å, Al–La 9.9 per nm² at 3.64 Å", "structure": {"cell_A": [[5.35, 0.0, 0.0], [0.0, 7.558, 0.0], [0.0, 0.0, 44.8]], "symbols": "O O La La Al Al O O O O O O La La Al Al O O O O O O La La Al Al O O O O O O La La Al Al O O O O O O La La Al Al O O O O O O La La Al Al O O O O O O La La Al Al O O O O Al Al Al Al Al Al Al Al Al Al Al Al Al Al Al Al Al Al Al Al Al Al Al Al Al Al Al Al Al Al Al Al Al Al Al Al", "substrate_atoms": 70, "positions_from_the_learned_potential_A": [[1.68, 3.75, 6.53], [3.67, 7.53, 6.53], [2.67, 1.84, 7.48], [2.68, 5.62, 7.48], [5.14, 7.52, 7.62], [0.21, 3.74, 7.62], [0.04, 1.84, 7.5], [5.31, 5.63, 7.5], [3.91, 3.7, 8.63], [1.44, 7.48, 8.63], [4.16, 0.0, 9.13], [1.19, 3.78, 9.13], [5.34, 5.63, 10.23], [0.01, 1.85, 10.23], [2.68, 3.74, 10.21], [2.67, 7.52, 10.21], [2.75, 5.63, 10.21], [2.6, 1.85, 10.21], [1.22, 7.45, 11.43], [4.13, 3.67, 11.42], [1.47, 3.82, 11.69], [3.88, 0.04, 11.69], [2.67, 1.86, 12.89], [2.67, 5.64, 12.89], [5.35, 7.53, 12.89], [5.35, 3.75, 12.89], [0.15, 1.86, 12.89], [5.2, 5.64, 12.89], [3.94, 3.65, 14.15], [1.41, 7.43, 14.15], [4.09, 0.08, 14.3], [1.26, 3.86, 14.3], [5.35, 5.65, 15.56], [5.35, 1.87, 15.56], [2.67, 3.76, 15.56], [2.67, 7.54, 15.56], [2.83, 5.65, 15.56], [2.52, 1.87, 15.56], [1.26, 7.43, 16.82], [4.09, 3.65, 16.82], [1.41, 3.87, 16.97], [3.94, 0.09, 16.97], [2.67, 1.88, 18.23], [2.67, 5.65, 18.23], [5.35, 7.54, 18.23], [5.35, 3.76, 18.23], [0.15, 1.88, 18.23], [5.2, 5.65, 18.23], [3.91, 3.69, 19.46], [1.44, 7.47, 19.46], [4.11, 0.06, 19.7], [1.24, 3.84, 19.69], [5.34, 5.66, 20.87], [0.0, 1.89, 20.87], [2.7, 3.77, 20.91], [2.65, 7.55, 20.91], [2.75, 5.66, 20.94], [2.6, 1.88, 20.94], [1.19, 7.51, 22.05], [4.16, 3.73, 22.05], [1.51, 3.81, 22.47], [3.83, 0.04, 22.47], [2.66, 1.89, 23.61], [2.68, 5.67, 23.61], [0.05, 7.55, 23.49], [5.3, 3.77, 23.5], [0.05, 1.89, 23.49], [5.3, 5.67, 23.49], [3.85, 3.75, 24.63], [1.49, 7.53, 24.63], [4.01, 3.78, 38.27], [5.35, 1.89, 36.8], [4.01, 0.01, 35.29], [5.35, 1.89, 33.8], [4.01, 3.78, 32.31], [5.35, 1.89, 30.83], [4.0, 3.78, 29.39], [0.0, 1.9, 27.86], [4.01, 3.78, 26.4], [4.01, 0.0, 38.27], [5.35, 5.67, 36.8], [4.01, 3.78, 35.29], [5.35, 5.67, 33.8], [4.01, 0.0, 32.31], [5.35, 5.67, 30.83], [4.02, 0.01, 29.34], [5.35, 5.67, 27.86], [4.03, 0.01, 26.4], [1.34, 3.78, 38.27], [2.67, 1.89, 36.8], [1.34, 0.01, 35.29], [2.67, 1.89, 33.8], [1.33, 3.78, 32.31], [2.67, 1.89, 30.84], [1.33, 3.78, 29.34], [2.67, 1.9, 27.82], [1.31, 3.79, 26.39], [1.34, 0.0, 38.27], [2.67, 5.67, 36.8], [1.34, 3.78, 35.29], [2.67, 5.67, 33.8], [1.33, 0.0, 32.31], [2.67, 5.67, 30.84], [1.35, 0.0, 29.39], [2.67, 5.67, 27.82], [1.33, 0.0, 26.4]], "relaxed_positions_A": [[1.68, 3.75, 6.53], [3.67, 7.53, 6.53], [2.67, 1.84, 7.48], [2.68, 5.62, 7.48], [5.14, 7.52, 7.62], [0.21, 3.74, 7.62], [0.04, 1.84, 7.5], [5.31, 5.63, 7.5], [3.91, 3.7, 8.63], [1.44, 7.48, 8.63], [4.16, 0.0, 9.13], [1.19, 3.78, 9.13], [5.34, 5.63, 10.23], [0.01, 1.85, 10.23], [2.68, 3.74, 10.21], [2.67, 7.52, 10.21], [2.75, 5.63, 10.21], [2.6, 1.85, 10.21], [1.22, 7.45, 11.43], [4.13, 3.67, 11.42], [1.47, 3.82, 11.69], [3.88, 0.04, 11.69], [2.67, 1.86, 12.89], [2.67, 5.64, 12.89], [5.35, 7.53, 12.89], [5.35, 3.75, 12.89], [0.15, 1.86, 12.89], [5.2, 5.64, 12.89], [3.94, 3.65, 14.15], [1.41, 7.43, 14.15], [4.09, 0.08, 14.3], [1.26, 3.86, 14.3], [5.35, 5.65, 15.56], [5.35, 1.87, 15.56], [2.67, 3.76, 15.56], [2.67, 7.54, 15.56], [2.83, 5.65, 15.56], [2.52, 1.87, 15.56], [1.26, 7.43, 16.82], [4.09, 3.65, 16.82], [1.41, 3.87, 16.97], [3.94, 0.09, 16.97], [2.67, 1.88, 18.23], [2.67, 5.65, 18.23], [5.35, 7.54, 18.23], [5.35, 3.76, 18.23], [0.15, 1.88, 18.23], [5.2, 5.65, 18.23], [3.9, 3.69, 19.44], [1.45, 7.47, 19.44], [4.12, 0.07, 19.69], [1.23, 3.85, 19.69], [5.34, 5.67, 20.89], [0.0, 1.89, 20.89], [2.69, 3.77, 20.91], [2.66, 7.55, 20.91], [2.76, 5.66, 20.92], [2.59, 1.88, 20.92], [1.19, 7.51, 22.05], [4.16, 3.73, 22.05], [1.51, 3.82, 22.45], [3.84, 0.04, 22.45], [2.66, 1.89, 23.62], [2.69, 5.67, 23.62], [0.06, 7.56, 23.5], [5.29, 3.78, 23.5], [0.05, 1.89, 23.47], [5.29, 5.67, 23.47], [3.87, 3.76, 24.66], [1.48, 7.54, 24.66], [4.01, 3.78, 38.31], [5.35, 1.89, 36.84], [4.01, 0.0, 35.32], [5.35, 1.89, 33.84], [4.01, 3.78, 32.35], [5.35, 1.89, 30.85], [4.0, 3.78, 29.41], [-0.0, 1.89, 27.89], [4.01, 3.78, 26.43], [4.01, 0.0, 38.31], [5.35, 5.67, 36.84], [4.01, 3.78, 35.32], [5.35, 5.67, 33.84], [4.01, 0.0, 32.35], [5.35, 5.67, 30.85], [4.01, 0.0, 29.39], [5.35, 5.67, 27.89], [4.04, 0.01, 26.42], [1.34, 3.78, 38.31], [2.68, 1.89, 36.84], [1.34, 0.0, 35.32], [2.68, 1.89, 33.84], [1.34, 3.78, 32.35], [2.67, 1.89, 30.86], [1.34, 3.78, 29.39], [2.67, 1.89, 27.84], [1.31, 3.79, 26.42], [1.34, 0.0, 38.31], [2.68, 5.67, 36.84], [1.34, 3.78, 35.32], [2.68, 5.67, 33.84], [1.34, 0.0, 32.35], [2.67, 5.67, 30.86], [1.35, 0.0, 29.41], [2.68, 5.67, 27.84], [1.34, -0.0, 26.43]], "largest_force_eV_per_A": 0.011}, "notes_on_the_results": {"warnings": ["LaAlO₃'s bare levels, and so the dipole, are those of its partly filled plane, and may be far from a real surface's. So may the line-up, where the crystals hardly bond."]}, "run_times": ["structure search with the learned potential PET-MAD and D3 (106 atoms): 301 s on 16 vCPUs (AMD EPYC).", "r²SCAN+rVV10 potentials and edges of a bulk crystal in our DFT code (10 atoms): 9 s on 16 vCPUs (Intel Xeon).", "HSE06 band edges of a bulk crystal in our DFT code (10 atoms): 6 s on 16 vCPUs (AMD EPYC).", "r²SCAN+rVV10 relaxation of a slab in our DFT code, 7 runs (36 to 106 atoms): 34 to 169 s each on 16 vCPUs (AMD EPYC, Intel Xeon).", "r²SCAN+rVV10 single point of a slab in our DFT code, 7 runs (36 to 106 atoms): 34 to 132 s each on 16 vCPUs (AMD EPYC, Intel Xeon)."]}